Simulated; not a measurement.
{"material": "C2/m As₂Te₃(001) on P2₁/c La₂SiO₅(10-1)", "family": "junctions of semiconductors and insulators", "design": {"substrate": "La2SiO5", "film": "As2Te3", "fit": 1}, "method": "One abrupt interface between two stoichiometric slabs in vacuum, at 0 K, with the film strained to the substrate. Indices are on the axes of each space group's standard setting. Each crystal was relaxed beforehand in r²SCAN+rVV10 in VASP. The learned potential PET-MAD ranked its faces and endings, and with D3 chose the arrangement, and but for magnetic metals and some other magnets set the film's thinning and inner displacements and each slab's far face, which DFT holds as they are. r²SCAN+rVV10 in our DFT code (PAW, 480 eV, dipole correction) relaxed up to 6 Å on each side of the interface, and the same atoms of each slab alone, for up to three pairs of endings. The values are those of the pair with the highest work of separation less the cost of its two cuts, which is the potential's less what the bare slabs gain in DFT. Band edges are those of the unstrained bulk crystals in HSE06, plus any spin–orbit shift from r²SCAN in VASP, lined up by the atoms' potentials in each slab's middle, and followed to the interface along any field there.", "check_against_measurements": {"summary": "The valence offsets were compared with published measurements on 103 pairs, whatever face was measured, and the conduction offsets on 40, many of them derived from measured gaps. They were 0.91 and 0.93 eV off (root mean square). Half of the valence offsets were within 0.38 eV, but 19 missed by over 1 eV, and the worst by 3.9 eV. Sorted afterwards, those with a face that is said to be made neutral by a partly filled plane, or with a warning of a field, did no better than predicting no change, and those with a gap of over 6 eV were about 1.2 eV off. The work and the dipole are unchecked. About a fifth of the library was added after this comparison: most of its magnets, ordered alloys and semimetals, every crystal of over 24 atoms, and those with Pr, Nd or a noble gas.", "properties": {"valence offset": {"bar": "missed, with a mean error in a change of 0.92 eV, against a bar of 0.35 and 1.76 for predicting no change", "least_change_taken_as_resolved": "0.95 eV"}, "conduction offset": {"bar": "missed, with a mean error in a change of 0.70 eV, against a bar of 0.35 and 1.42 for predicting no change", "least_change_taken_as_resolved": "0.95 eV"}}}, "known_limit": "Our DFT code often warns that a k-mesh, which is shifted off Γ, lacks the crystal's symmetry. For 107 bulk crystals with that warning, the HSE06 gaps were within 0.1 eV of VASP's. Its effect on the slabs is untested.", "warnings": ["Spin–orbit coupling may close or invert As₂Te₃'s gap, which these edges don't allow for, so they may be out by a few tenths of an eV.", "Only those faces of La₂SiO₅ that have small cells were tried, so it may have one of lower energy.", "Nothing tests how far the two crystals would react in time, or whether this interface could be grown. Other faces, endings or oxygen contents can give very different values."], "substrate": {"formula": "La2SiO5", "space_group": "P2_1/c", "lattice_lengths_A": [9.279, 7.502, 7.012], "face": "(10-1)", "cells_in_the_ending": 1, "outer_planes_before_relaxing": "O₂, O₃ at 0.4 Å, La₂Si at 1.0 Å, La₂Si at 1.3 Å", "on_the_relaxed_bare_face": "each element's outermost atom lies at a depth of 0.0 Å for O, 0.9 Å for La and 1.0 Å for Si", "hse06_gap_eV": 6.24, "r2scan_rvv10_gap_without_spin_orbit_coupling_eV": 5.07, "spin_orbit_coupling_included": true, "bare_ionisation_energy_eV": 6.97, "bare_electron_affinity_eV": 0.73}, "film": {"formula": "As2Te3", "space_group": "C2/m", "lattice_lengths_A": [14.653, 4.022, 10.022], "face": "(001)", "cells_in_the_ending": 1, "outer_planes_before_relaxing": "As, Te at 1.0 Å, Te at 1.5 Å, As at 3.0 Å", "on_the_relaxed_bare_face": "each element's outermost atom lies at a depth of 0.0 Å for As and 0.8 Å for Te", "note": "The lattice lengths are the unstrained crystal's, and the bare levels the strained film's.", "hse06_gap_eV": 0.67, "r2scan_rvv10_gap_without_spin_orbit_coupling_eV": 0.57, "spin_orbit_coupling_included": true, "bare_ionisation_energy_eV": 4.8, "bare_electron_affinity_eV": 4.13}, "fit": "5 cells of As₂Te₃(001) on 2 of La₂SiO₅(10-1), with [1-50] along [111], in 145.3 Å² and 342 atoms; the film is strained by +2.4% and −3.7% in the plane and +1.8% along its normal", "values": {"valence_offset_eV": 2.7, "conduction_offset_eV": -2.88, "work_of_separation_J_per_m2": 0.35, "shortest_distance_across_A": 1.96, "interface_dipole_eV": 0.52, "alignment": "straddling (type I), with the lower conduction edge in As₂Te₃ and the higher valence edge in As₂Te₃"}, "standard_errors": {}, "definitions": {"valence_offset_eV": "The film's valence edge less the substrate's.", "conduction_offset_eV": "The film's conduction edge less the substrate's.", "work_of_separation_J_per_m2": "The energy to part the interface into two relaxed slabs, with the film still strained.", "shortest_distance_across_A": "The shortest distance between an atom of the substrate and one of the film.", "interface_dipole_eV": "How far joining raises the film's levels against the substrate's, from where a common vacuum level puts them."}, "search": ["the learned potential PET-MAD, with D3's dispersion, relaxed 32 placings, and has a work of separation of 0.42 J/m² for this one", "La₂SiO₅ ends, before relaxing and in one cell of its face, in O₂, O₃ at 0.4 Å, La₂Si at 1.0 Å, La₂Si at 1.3 Å", "As₂Te₃ ends, before relaxing and in one cell of its face, in As, Te at 1.0 Å, Te at 1.5 Å, As at 3.0 Å"], "other_endings": [], "bonding": "shortest distance across 1.96 Å (As–O, the film's atom first); contacts within 1.17 times their covalent radii and 0.7 Å of both atoms' shortest: As–O 0.7 per nm² at 1.96 Å, As–La 2.8 per nm² at 3.37–3.52 Å, Te–La 1.4 per nm² at 3.63–3.75 Å", "structure": {"cell_A": [[7.502, 9.682, 0.0], [-7.502, 9.682, 0.0], [0.0, 0.0, 64.0]], "symbols": "O O O O O La La Si Si La La O O O O O O O O O O La La Si Si La La O O O O O O O O O O La La Si Si La La O O O O O O O O O O La La Si Si La La O O O O O O O O O O La La Si Si La La O O O O O O O O O O La La Si Si La La O O O O O O O O O O La La Si Si La La O O O O O O O O O O La La Si Si La La O O O O O O O O O O La La Si Si La La O O O O O O O O O O La La Si Si La La O O O O O O O O O O La La Si Si La La O O O O O O O O O O La La Si Si La La O O O O O As Te Te As Te Te As Te Te As As Te Te As Te Te As Te Te As As Te Te As Te Te As Te Te As As Te Te As Te Te As Te Te As As Te Te As Te Te As Te Te As As Te Te As Te Te As Te Te As As Te Te As Te Te As Te Te As As Te Te As Te Te As Te Te As As Te Te As Te Te As Te Te As As Te Te As Te Te As Te Te As As Te Te As Te Te As Te Te As As Te Te As Te Te As Te Te As As Te Te As Te Te As Te Te As As Te Te As Te Te As Te Te As As Te Te As Te Te As Te Te As", "substrate_atoms": 192, "positions_from_the_learned_potential_A": [[0.63, 5.78, 7.53], [-3.57, 12.01, 7.81], [2.77, 9.48, 7.96], [-1.84, 14.14, 8.09], [6.58, 9.47, 8.19], [2.7, 4.43, 8.37], [0.91, 8.07, 8.45], [-0.51, 14.91, 8.57], [-4.39, 10.9, 8.67], [4.74, 8.19, 8.87], [-1.31, 11.77, 8.85], [2.89, 6.65, 9.15], [-5.67, 11.68, 9.27], [-0.93, 16.27, 9.43], [0.35, 4.16, 9.48], [-3.24, 10.45, 9.79], [3.22, 4.27, 10.66], [-0.32, 10.56, 10.96], [0.99, 8.15, 10.95], [-1.89, 12.68, 11.12], [4.7, 7.98, 11.21], [1.1, 2.95, 11.47], [2.81, 6.58, 11.6], [-3.17, 13.41, 11.75], [0.56, 9.49, 11.82], [-0.93, 16.3, 11.96], [-2.6, 10.26, 12.09], [0.97, 5.25, 12.36], [-5.66, 10.23, 12.45], [-2.76, 14.76, 12.58], [-4.03, 12.35, 12.65], [-0.53, 18.6, 12.91], [0.53, 2.81, 13.85], [4.03, 9.06, 14.1], [2.76, 6.65, 14.17], [-1.86, 11.17, 14.31], [-0.95, 16.17, 14.39], [-4.91, 11.18, 14.68], [0.94, 5.1, 14.79], [-0.58, 11.94, 14.93], [3.17, 8.0, 15.01], [-2.82, 14.84, 15.15], [6.35, 8.77, 15.26], [2.8, 3.77, 15.55], [1.89, 8.77, 15.63], [-0.99, 13.29, 15.76], [0.28, 1.21, 15.83], [4.28, 7.45, 16.09], [-4.28, 11.03, 17.03], [-0.28, 17.27, 17.29], [0.99, 5.19, 17.36], [-1.89, 9.71, 17.49], [-2.8, 14.71, 17.58], [-6.35, 9.71, 17.86], [2.82, 3.64, 17.98], [-3.17, 10.48, 18.11], [0.58, 6.54, 18.2], [-0.94, 13.38, 18.33], [4.91, 7.3, 18.44], [0.95, 2.31, 18.73], [1.86, 7.31, 18.81], [-2.76, 11.83, 18.95], [3.47, 9.42, 19.02], [-0.53, 15.67, 19.28], [0.53, 9.56, 20.21], [4.01, 6.08, 20.52], [2.83, 3.66, 20.6], [5.66, 8.25, 20.67], [-0.95, 13.22, 20.77], [2.6, 8.19, 21.02], [0.95, 2.18, 21.2], [6.95, 8.98, 21.3], [3.19, 5.02, 21.46], [-2.78, 11.89, 21.57], [-1.1, 15.52, 21.64], [-4.7, 10.52, 21.96], [1.87, 5.67, 22.09], [-0.99, 10.28, 22.19], [0.35, 7.86, 22.07], [-3.16, 14.18, 22.53], [3.17, 7.96, 23.32], [-0.19, 14.36, 23.63], [1.02, 2.31, 23.82], [-1.84, 16.45, 23.83], [-2.81, 11.86, 24.07], [1.09, 6.77, 24.24], [-4.71, 10.32, 24.34], [4.31, 7.45, 24.41], [0.25, 3.51, 24.6], [-0.93, 10.44, 24.79], [-2.42, 14.1, 24.82], [0.85, 8.98, 24.87], [1.25, 4.48, 25.51], [4.63, 8.86, 25.17], [3.54, 6.26, 25.19], [-0.43, 12.78, 25.58], [0.63, 15.47, 7.53], [3.93, 12.01, 7.81], [-4.74, 9.48, 7.96], [-1.84, 4.46, 8.09], [-0.92, 9.47, 8.19], [2.7, 14.11, 8.37], [0.91, 17.75, 8.45], [-0.51, 5.23, 8.57], [3.11, 10.9, 8.67], [-2.77, 8.19, 8.87], [-1.31, 2.09, 8.85], [-4.62, 6.65, 9.15], [1.83, 11.68, 9.27], [-0.93, 6.59, 9.43], [0.35, 13.84, 9.48], [4.26, 10.45, 9.79], [3.22, 13.95, 10.66], [-0.32, 0.87, 10.96], [0.99, 17.84, 10.95], [-1.89, 2.99, 11.12], [-2.8, 7.98, 11.21], [1.1, 12.64, 11.47], [-4.69, 6.58, 11.6], [4.33, 13.41, 11.75], [-6.94, 9.49, 11.82], [-0.93, 6.62, 11.96], [4.9, 10.26, 12.09], [0.97, 14.93, 12.36], [1.84, 10.23, 12.45], [-2.76, 5.08, 12.58], [3.47, 12.35, 12.65], [-0.53, 8.92, 12.91], [0.53, 12.5, 13.85], [-3.47, 9.06, 14.1], [-4.74, 6.65, 14.17], [5.65, 11.17, 14.31], [-0.95, 6.49, 14.39], [2.6, 11.18, 14.68], [0.94, 14.78, 14.79], [-0.58, 2.26, 14.93], [-4.34, 8.0, 15.01], [-2.82, 5.16, 15.15], [-1.15, 8.77, 15.26], [2.8, 13.45, 15.55], [-5.61, 8.77, 15.63], [-0.99, 3.61, 15.76], [0.28, 10.89, 15.83], [-3.22, 7.45, 16.09], [3.22, 11.03, 17.03], [-0.28, 7.59, 17.29], [0.99, 14.87, 17.36], [5.61, 9.71, 17.49], [-2.8, 5.03, 17.58], [1.15, 9.71, 17.86], [2.82, 13.32, 17.98], [4.34, 10.48, 18.11], [0.58, 16.22, 18.2], [-0.94, 3.7, 18.33], [-2.6, 7.3, 18.44], [0.95, 11.99, 18.73], [-5.65, 7.31, 18.81], [4.74, 11.83, 18.95], [-4.03, 9.42, 19.02], [-0.53, 5.98, 19.28], [-6.97, 9.56, 20.21], [-3.45, 6.07, 20.45], [2.79, 13.36, 20.56], [-1.85, 8.24, 20.66], [-0.95, 3.52, 20.76], [-4.87, 8.24, 21.03], [0.94, 11.81, 21.14], [-0.57, 8.97, 21.3], [3.19, 14.72, 21.38], [4.7, 11.86, 21.53], [-1.15, 5.81, 21.65], [2.81, 10.45, 21.87], [1.91, 15.5, 21.96], [6.55, 10.3, 22.2], [0.33, 17.57, 22.13], [-3.22, 4.52, 22.5], [-4.15, 8.04, 23.3], [-0.5, 4.57, 23.64], [0.92, 11.84, 23.61], [-1.62, 7.0, 23.81], [4.55, 11.68, 23.92], [1.41, 16.4, 24.2], [2.74, 10.23, 24.25], [-2.99, 7.6, 24.42], [0.67, 13.22, 24.45], [6.52, 10.22, 24.72], [-2.93, 4.18, 24.85], [-6.55, 8.94, 24.8], [2.09, 13.86, 24.85], [-2.77, 9.02, 25.2], [-3.79, 6.43, 25.22], [-0.88, 2.81, 25.53], [-4.41, 13.3, 56.47], [5.54, 11.36, 55.58], [-5.52, 11.37, 55.0], [-2.77, 3.61, 53.59], [-0.28, 3.61, 52.5], [3.71, 11.36, 51.77], [-1.29, 1.68, 50.69], [-6.08, 11.31, 49.23], [-2.14, 3.61, 48.72], [0.31, 3.58, 47.71], [3.89, 11.4, 46.37], [-1.16, 1.69, 45.36], [-4.74, 11.42, 44.85], [-2.01, 3.61, 43.38], [0.52, 3.6, 42.33], [4.5, 11.38, 41.58], [-0.46, 1.68, 40.52], [-5.25, 11.31, 39.06], [-1.31, 3.61, 38.55], [1.14, 3.58, 37.53], [4.72, 11.4, 36.19], [-0.34, 1.69, 35.19], [3.59, 13.35, 34.67], [-1.19, 3.61, 33.21], [1.33, 3.63, 32.14], [5.28, 11.38, 31.42], [0.37, 1.73, 30.35], [-4.4, 11.37, 29.23], [-0.52, 3.66, 28.44], [1.82, 3.6, 27.17], [3.09, 7.49, 56.47], [-1.96, 5.55, 55.58], [1.98, 5.56, 55.0], [-2.77, 7.48, 53.59], [-0.28, 7.49, 52.5], [-3.8, 5.55, 51.77], [-1.29, 5.55, 50.69], [1.42, 5.5, 49.23], [-2.14, 7.48, 48.72], [0.31, 7.45, 47.71], [-3.61, 5.59, 46.37], [-1.16, 5.57, 45.36], [2.76, 5.61, 44.85], [-2.01, 7.48, 43.38], [0.52, 7.47, 42.33], [-3.0, 5.57, 41.58], [-0.46, 5.55, 40.52], [2.25, 5.5, 39.06], [-1.31, 7.48, 38.55], [1.14, 7.45, 37.53], [-2.79, 5.59, 36.19], [-0.34, 5.57, 35.19], [-3.91, 7.54, 34.67], [-1.19, 7.48, 33.21], [1.35, 7.53, 32.2], [-2.15, 5.54, 31.35], [0.33, 5.54, 30.28], [3.09, 5.43, 28.6], [-0.49, 7.46, 28.27], [1.96, 7.53, 27.43], [3.09, 11.37, 56.47], [-1.96, 9.42, 55.58], [1.98, 9.43, 55.0], [-2.77, 11.36, 53.59], [-0.28, 11.36, 52.5], [-3.8, 9.42, 51.77], [-1.29, 9.43, 50.69], [1.42, 9.38, 49.23], [-2.14, 11.35, 48.72], [0.31, 11.32, 47.71], [-3.61, 9.46, 46.37], [-1.16, 9.44, 45.36], [2.76, 9.48, 44.85], [-2.01, 11.35, 43.38], [0.52, 11.34, 42.33], [-3.0, 9.45, 41.58], [-0.46, 9.43, 40.52], [2.25, 9.38, 39.06], [-1.31, 11.35, 38.55], [1.14, 11.32, 37.53], [-2.79, 9.46, 36.19], [-0.34, 9.44, 35.19], [-3.91, 11.42, 34.67], [-1.19, 11.35, 33.21], [1.3, 11.4, 32.05], [-2.17, 9.37, 31.43], [0.3, 9.38, 30.34], [3.06, 9.53, 28.84], [-0.7, 11.25, 28.36], [1.73, 11.31, 27.39], [3.09, 15.24, 56.47], [-1.96, 13.29, 55.58], [1.98, 13.3, 55.0], [-2.77, 15.23, 53.59], [-0.28, 15.23, 52.5], [-3.8, 13.29, 51.77], [-1.29, 13.3, 50.69], [1.42, 13.25, 49.23], [-2.14, 15.22, 48.72], [0.31, 15.2, 47.71], [-3.61, 13.34, 46.37], [-1.16, 13.31, 45.36], [2.76, 13.35, 44.85], [-2.01, 15.22, 43.38], [0.52, 15.21, 42.33], [-3.0, 13.32, 41.58], [-0.46, 13.3, 40.52], [2.25, 13.25, 39.06], [-1.31, 15.22, 38.55], [1.14, 15.2, 37.53], [-2.79, 13.34, 36.19], [-0.34, 13.31, 35.19], [3.59, 5.61, 34.67], [-1.19, 15.22, 33.21], [1.28, 15.26, 31.99], [-2.19, 13.31, 31.39], [0.21, 13.32, 30.27], [3.03, 13.43, 28.38], [-0.73, 15.29, 28.29], [1.69, 15.5, 27.39], [-4.41, 9.43, 56.47], [5.54, 7.48, 55.58], [-5.52, 7.49, 55.0], [4.73, 9.42, 53.59], [7.22, 9.42, 52.5], [3.71, 7.48, 51.77], [-1.29, 17.17, 50.69], [1.42, 17.12, 49.23], [5.36, 9.42, 48.72], [-7.19, 9.39, 47.71], [3.89, 7.53, 46.37], [-1.16, 17.18, 45.36], [-4.74, 7.54, 44.85], [5.49, 9.41, 43.38], [-6.98, 9.41, 42.33], [4.5, 7.51, 41.58], [-0.46, 17.17, 40.52], [-5.25, 7.44, 39.06], [6.19, 9.42, 38.55], [-6.36, 9.39, 37.53], [4.72, 7.53, 36.19], [-0.34, 17.18, 35.19], [3.59, 9.48, 34.67], [6.32, 9.41, 33.21], [-6.21, 9.39, 32.12], [5.24, 7.51, 31.41], [0.21, 17.22, 30.3], [-4.5, 7.51, 28.95], [7.05, 9.56, 28.2], [-5.42, 9.61, 27.59]], "relaxed_positions_A": [[0.63, 5.78, 7.53], [-3.57, 12.01, 7.81], [2.77, 9.48, 7.96], [-1.84, 14.14, 8.09], [6.58, 9.47, 8.19], [2.7, 4.43, 8.37], [0.91, 8.07, 8.45], [-0.51, 14.91, 8.57], [-4.39, 10.9, 8.67], [4.74, 8.19, 8.87], [-1.31, 11.77, 8.85], [2.89, 6.65, 9.15], [-5.67, 11.68, 9.27], [-0.93, 16.27, 9.43], [0.35, 4.16, 9.48], [-3.24, 10.45, 9.79], [3.22, 4.27, 10.66], [-0.32, 10.56, 10.96], [0.99, 8.15, 10.95], [-1.89, 12.68, 11.12], [4.7, 7.98, 11.21], [1.1, 2.95, 11.47], [2.81, 6.58, 11.6], [-3.17, 13.41, 11.75], [0.56, 9.49, 11.82], [-0.93, 16.3, 11.96], [-2.6, 10.26, 12.09], [0.97, 5.25, 12.36], [-5.66, 10.23, 12.45], [-2.76, 14.76, 12.58], [-4.03, 12.35, 12.65], [-0.53, 18.6, 12.91], [0.53, 2.81, 13.85], [4.03, 9.06, 14.1], [2.76, 6.65, 14.17], [-1.86, 11.17, 14.31], [-0.95, 16.17, 14.39], [-4.91, 11.18, 14.68], [0.94, 5.1, 14.79], [-0.58, 11.94, 14.93], [3.17, 8.0, 15.01], [-2.82, 14.84, 15.15], [6.35, 8.77, 15.26], [2.8, 3.77, 15.55], [1.89, 8.77, 15.63], [-0.99, 13.29, 15.76], [0.28, 1.21, 15.83], [4.28, 7.45, 16.09], [-4.28, 11.03, 17.03], [-0.28, 17.27, 17.29], [0.99, 5.19, 17.36], [-1.89, 9.71, 17.49], [-2.8, 14.71, 17.58], [-6.35, 9.71, 17.86], [2.82, 3.64, 17.98], [-3.17, 10.48, 18.11], [0.58, 6.54, 18.2], [-0.94, 13.38, 18.33], [4.91, 7.3, 18.44], [0.95, 2.31, 18.73], [1.86, 7.31, 18.81], [-2.76, 11.83, 18.95], [3.47, 9.42, 19.02], [-0.53, 15.67, 19.28], [0.53, 9.56, 20.21], [4.01, 6.1, 20.52], [2.82, 3.67, 20.59], [5.65, 8.25, 20.69], [-0.94, 13.22, 20.77], [2.59, 8.18, 21.02], [0.94, 2.19, 21.2], [6.95, 8.99, 21.31], [3.19, 5.03, 21.44], [-2.78, 11.9, 21.55], [-1.1, 15.53, 21.63], [-4.7, 10.52, 21.95], [1.87, 5.7, 22.08], [-1.0, 10.28, 22.19], [0.34, 7.87, 22.08], [-3.16, 14.19, 22.51], [3.19, 7.95, 23.35], [-0.17, 14.37, 23.65], [1.02, 2.33, 23.87], [-1.82, 16.45, 23.85], [-2.82, 11.85, 24.06], [1.1, 6.77, 24.24], [-4.7, 10.3, 24.31], [4.33, 7.45, 24.44], [0.25, 3.54, 24.64], [-0.93, 10.43, 24.75], [-2.4, 14.09, 24.8], [0.86, 8.99, 24.88], [1.22, 4.51, 25.58], [4.66, 8.86, 25.2], [3.56, 6.25, 25.22], [-0.43, 12.75, 25.58], [0.63, 15.47, 7.53], [3.93, 12.01, 7.81], [-4.74, 9.48, 7.96], [-1.84, 4.46, 8.09], [-0.92, 9.47, 8.19], [2.7, 14.11, 8.37], [0.91, 17.75, 8.45], [-0.51, 5.23, 8.57], [3.11, 10.9, 8.67], [-2.77, 8.19, 8.87], [-1.31, 2.09, 8.85], [-4.62, 6.65, 9.15], [1.83, 11.68, 9.27], [-0.93, 6.59, 9.43], [0.35, 13.84, 9.48], [4.26, 10.45, 9.79], [3.22, 13.95, 10.66], [-0.32, 0.87, 10.96], [0.99, 17.84, 10.95], [-1.89, 2.99, 11.12], [-2.8, 7.98, 11.21], [1.1, 12.64, 11.47], [-4.69, 6.58, 11.6], [4.33, 13.41, 11.75], [-6.94, 9.49, 11.82], [-0.93, 6.62, 11.96], [4.9, 10.26, 12.09], [0.97, 14.93, 12.36], [1.84, 10.23, 12.45], [-2.76, 5.08, 12.58], [3.47, 12.35, 12.65], [-0.53, 8.92, 12.91], [0.53, 12.5, 13.85], [-3.47, 9.06, 14.1], [-4.74, 6.65, 14.17], [5.65, 11.17, 14.31], [-0.95, 6.49, 14.39], [2.6, 11.18, 14.68], [0.94, 14.78, 14.79], [-0.58, 2.26, 14.93], [-4.34, 8.0, 15.01], [-2.82, 5.16, 15.15], [-1.15, 8.77, 15.26], [2.8, 13.45, 15.55], [-5.61, 8.77, 15.63], [-0.99, 3.61, 15.76], [0.28, 10.89, 15.83], [-3.22, 7.45, 16.09], [3.22, 11.03, 17.03], [-0.28, 7.59, 17.29], [0.99, 14.87, 17.36], [5.61, 9.71, 17.49], [-2.8, 5.03, 17.58], [1.15, 9.71, 17.86], [2.82, 13.32, 17.98], [4.34, 10.48, 18.11], [0.58, 16.22, 18.2], [-0.94, 3.7, 18.33], [-2.6, 7.3, 18.44], [0.95, 11.99, 18.73], [-5.65, 7.31, 18.81], [4.74, 11.83, 18.95], [-4.03, 9.42, 19.02], [-0.53, 5.98, 19.28], [-6.97, 9.56, 20.21], [-3.46, 6.08, 20.46], [2.78, 13.36, 20.56], [-1.86, 8.23, 20.67], [-0.95, 3.52, 20.76], [-4.89, 8.23, 21.03], [0.94, 11.81, 21.14], [-0.57, 8.97, 21.29], [3.18, 14.73, 21.37], [4.69, 11.87, 21.53], [-1.16, 5.82, 21.65], [2.82, 10.44, 21.88], [1.9, 15.51, 21.96], [6.55, 10.31, 22.2], [0.33, 17.58, 22.14], [-3.23, 4.53, 22.5], [-4.16, 8.04, 23.31], [-0.47, 4.59, 23.65], [0.95, 11.85, 23.61], [-1.63, 7.0, 23.84], [4.55, 11.71, 23.93], [1.39, 16.42, 24.21], [2.76, 10.22, 24.24], [-3.0, 7.6, 24.44], [0.68, 13.21, 24.47], [6.52, 10.24, 24.72], [-2.93, 4.22, 24.83], [-6.56, 8.96, 24.81], [2.09, 13.86, 24.91], [-2.78, 9.03, 25.22], [-3.81, 6.45, 25.25], [-0.89, 2.84, 25.56], [-4.36, 13.31, 56.47], [5.59, 11.36, 55.58], [-5.47, 11.37, 55.0], [-2.72, 3.62, 53.59], [-0.22, 3.62, 52.5], [3.76, 11.36, 51.77], [-1.24, 1.69, 50.69], [-6.03, 11.32, 49.23], [-2.09, 3.61, 48.72], [0.36, 3.58, 47.71], [3.94, 11.41, 46.37], [-1.11, 1.7, 45.36], [-4.69, 11.42, 44.85], [-1.96, 3.61, 43.38], [0.58, 3.6, 42.33], [4.55, 11.39, 41.58], [-0.41, 1.69, 40.52], [-5.2, 11.32, 39.06], [-1.26, 3.61, 38.55], [1.19, 3.58, 37.53], [4.77, 11.41, 36.19], [-0.28, 1.7, 35.19], [3.65, 13.36, 34.67], [-1.13, 3.61, 33.21], [1.36, 3.64, 32.13], [5.34, 11.37, 31.45], [0.39, 1.74, 30.36], [-4.42, 11.41, 29.31], [-0.56, 3.65, 28.48], [1.81, 3.63, 27.24], [3.15, 7.5, 56.47], [-1.91, 5.55, 55.58], [2.03, 5.56, 55.0], [-2.72, 7.49, 53.59], [-0.22, 7.49, 52.5], [-3.74, 5.55, 51.77], [-1.24, 5.56, 50.69], [1.47, 5.51, 49.23], [-2.09, 7.49, 48.72], [0.36, 7.46, 47.71], [-3.56, 5.6, 46.37], [-1.11, 5.57, 45.36], [2.82, 5.61, 44.85], [-1.96, 7.48, 43.38], [0.58, 7.47, 42.33], [-2.95, 5.58, 41.58], [-0.41, 5.56, 40.52], [2.3, 5.51, 39.06], [-1.26, 7.49, 38.55], [1.19, 7.46, 37.53], [-2.73, 5.6, 36.19], [-0.28, 5.57, 35.19], [-3.86, 7.55, 34.67], [-1.13, 7.48, 33.21], [1.37, 7.55, 32.19], [-2.16, 5.54, 31.41], [0.3, 5.53, 30.29], [2.98, 5.48, 28.77], [-0.58, 7.45, 28.28], [1.88, 7.51, 27.46], [3.15, 11.37, 56.47], [-1.91, 9.43, 55.58], [2.03, 9.44, 55.0], [-2.72, 11.36, 53.59], [-0.22, 11.36, 52.5], [-3.74, 9.43, 51.77], [-1.24, 9.43, 50.69], [1.47, 9.38, 49.23], [-2.09, 11.36, 48.72], [0.36, 11.33, 47.71], [-3.56, 9.47, 46.37], [-1.11, 9.44, 45.36], [2.82, 9.49, 44.85], [-1.96, 11.36, 43.38], [0.58, 11.35, 42.33], [-2.95, 9.45, 41.58], [-0.41, 9.43, 40.52], [2.3, 9.38, 39.06], [-1.26, 11.36, 38.55], [1.19, 11.33, 37.53], [-2.73, 9.47, 36.19], [-0.28, 9.44, 35.19], [-3.86, 11.42, 34.67], [-1.13, 11.36, 33.21], [1.31, 11.4, 32.0], [-2.18, 9.39, 31.48], [0.26, 9.4, 30.34], [2.95, 9.52, 28.9], [-0.74, 11.27, 28.4], [1.68, 11.31, 27.4], [3.15, 15.25, 56.47], [-1.91, 13.3, 55.58], [2.03, 13.31, 55.0], [-2.72, 15.24, 53.59], [-0.22, 15.24, 52.5], [-3.74, 13.3, 51.77], [-1.24, 13.3, 50.69], [1.47, 13.26, 49.23], [-2.09, 15.23, 48.72], [0.36, 15.2, 47.71], [-3.56, 13.34, 46.37], [-1.11, 13.32, 45.36], [2.82, 13.36, 44.85], [-1.96, 15.23, 43.38], [0.58, 15.22, 42.33], [-2.95, 13.32, 41.58], [-0.41, 13.3, 40.52], [2.3, 13.26, 39.06], [-1.26, 15.23, 38.55], [1.19, 15.2, 37.53], [-2.73, 13.34, 36.19], [-0.28, 13.32, 35.19], [3.65, 5.61, 34.67], [-1.13, 15.23, 33.21], [1.31, 15.24, 31.99], [-2.2, 13.33, 31.45], [0.18, 13.33, 30.27], [2.91, 13.37, 28.55], [-0.76, 15.31, 28.32], [1.67, 15.45, 27.43], [-4.36, 9.44, 56.47], [5.59, 7.49, 55.58], [-5.47, 7.5, 55.0], [4.78, 9.43, 53.59], [7.28, 9.43, 52.5], [3.76, 7.49, 51.77], [-1.24, 17.18, 50.69], [1.47, 17.13, 49.23], [5.42, 9.42, 48.72], [-7.14, 9.39, 47.71], [3.94, 7.53, 46.37], [-1.11, 17.19, 45.36], [-4.69, 7.55, 44.85], [5.54, 9.42, 43.38], [-6.92, 9.41, 42.33], [4.55, 7.52, 41.58], [-0.41, 17.18, 40.52], [-5.2, 7.45, 39.06], [6.24, 9.42, 38.55], [-6.31, 9.39, 37.53], [4.77, 7.53, 36.19], [-0.28, 17.19, 35.19], [3.65, 9.49, 34.67], [6.37, 9.42, 33.21], [-6.16, 9.39, 32.12], [5.27, 7.52, 31.46], [0.24, 17.23, 30.34], [-4.54, 7.46, 29.04], [7.1, 9.55, 28.24], [-5.37, 9.59, 27.66]], "largest_force_eV_per_A": 0.047}, "run_times": ["structure search with the learned potential PET-MAD and D3 (342 atoms): 799 s on 16 vCPUs (Intel Xeon).", "r²SCAN+rVV10 potentials and edges of a bulk crystal in our DFT code, 2 runs (10 to 32 atoms): 6 to 19 s each on 16 vCPUs (AMD EPYC, Intel Xeon).", "HSE06 band edges of a bulk crystal in our DFT code (32 atoms): 12 s on 60 vCPUs (AMD EPYC).", "HSE06 band edges of a bulk crystal in our DFT code (10 atoms): 19 s on 16 vCPUs (AMD EPYC).", "r²SCAN+rVV10 relaxation of a slab in our DFT code (342 atoms): 1,592 s on 60 vCPUs (AMD EPYC).", "r²SCAN+rVV10 single point of a slab in our DFT code (342 atoms): 914 s on 60 vCPUs (Intel Xeon).", "r²SCAN+rVV10 relaxation of a slab in our DFT code, 2 runs (150 to 192 atoms): 223 to 714 s each on 16 vCPUs (AMD EPYC).", "r²SCAN+rVV10 single point of a slab in our DFT code, 2 runs (150 to 192 atoms): 108 to 195 s each on 16 vCPUs (AMD EPYC).", "r²SCAN+rVV10 relaxation of a slab in our DFT code, with no result as it stopped with an error, 2 runs: 853 to 868 s each on 16 vCPUs (AMD EPYC).", "r²SCAN+rVV10 single point of a slab in our DFT code, with no result as it stopped with an error, 2 runs: 669 to 883 s each on 16 vCPUs (AMD EPYC)."]}